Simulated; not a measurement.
{"formula": "Hf3TiPt4", "space_group": "Pm", "property": "orbital make-up of the electronic states", "method": {"name": "r²SCAN, with Löwdin's projections of the states", "program": "our DFT code", "known_error": "In our tests on 61 crystals, our DFT code and VASP agreed within 0.05 eV on a centre and 1 point on a share nine times in ten, but another choice of orbitals often changes a share by 10 to 60% of itself, and typically moves a centre by 0.1 eV, or by 0.3 for an early metal's d and 0.7 for a metal's p."}, "notes": ["Our DFT code projects the states on free atoms' orbitals, made orthogonal by Löwdin's method, and our own script averages over energy, so counts and shares are approximate.", "A shell's centre is the mean energy of the middle 80% of its filled states, over all its element's atoms, and its marks are the means around their 10% and 90% points. Its count includes its share of the bonds, so a formally empty shell has one too.", "Energies are from the Fermi level, and states are counted down to −12 eV, or −17 for Hf 5d and Ti 3d. A shell may have gaps between its marks, so its centre is a mean and needn't be a level. Weight in a distant band can pull a mark far out, and the centre too.", "Densities of states are of both spins, and are converged to about 5%, except beside narrow peaks and in dips. Those at the Fermi level are averaged over about 0.1 eV, so beside a steep edge they take in its tail.", "The rest of the states lies in shells that aren't named, such as most elements' outer s, or in no orbital, as between the atoms. Most metals' empty p shells aren't projected on, so their neighbours' counts and shares take in part of that weight.", "These states are calculated without spin–orbit coupling, which would split Hf 5d and Pt 5d."], "values": {"filled_shells": {"Hf 5d": {"electrons_per_atom": 3.0, "centre_eV": -3.02, "lower_mark_eV": -5.9, "upper_mark_eV": -0.4}, "Ti 3d": {"electrons_per_atom": 2.8, "centre_eV": -2.14, "lower_mark_eV": -5.4, "upper_mark_eV": -0.2}, "Pt 5d": {"electrons_per_atom": 8.8, "centre_eV": -4.2, "lower_mark_eV": -5.7, "upper_mark_eV": -2.6}}, "states_at_the_fermi_level_per_eV_per_atom": 0.6, "mean_states_per_eV_per_atom_in_ranges_from_the_fermi_level": {"−1.5 to 0 eV": 0.58, "−0.3 to 0 eV": 0.7, "0 to 0.3 eV": 0.49, "0 to 1.5 eV": 0.8}, "shares_at_the_fermi_level_percent": {"Hf 5d": 42, "Ti 3d": 23, "Pt 5d": 9, "the rest": 26}, "states_at_the_fermi_level_per_eV_per_atom_of_its_element": {"Hf 5d": 0.68, "Ti 3d": 1.1, "Pt 5d": 0.11}}, "structure": {"cell": {"a": 5.383, "b": 4.33, "c": 6.199, "beta": 90.96}, "sites": [["Hf", "1a", 0, 0, 0], ["Hf", "1a", 0.2149, 0, 0.4988], ["Hf", "1b", 0.5068, 0.5, 0.8523], ["Ti", "1b", 0.7174, 0.5, 0.3484], ["Pt", "1a", 0.5264, 0, 0.14], ["Pt", "1a", 0.6981, 0, 0.6162], ["Pt", "1b", 0.019, 0.5, 0.7151], ["Pt", "1b", 0.1938, 0.5, 0.2218]], "relaxed_in": "r²SCAN", "starting_structure": "a guess, made by putting other elements into another crystal's structure, and relaxing or resizing it with learned potentials"}, "ground_state": {"method": "r²SCAN", "program": "our DFT code", "energy_above_hull_meV_per_atom": 27, "magnetic_order": "none"}, "notes_on_the_results": {"notes": ["Within 1.5 eV of the Fermi level the density of states, per eV and atom and averaged over about 0.1 eV, is highest (1.39) at +1.30 eV. Within 1.5 eV of the Fermi level it is lowest (0.43) at the lower end of that range."]}, "run_times": {"this_property": ["Our DFT code, r²SCAN single point with density of states (8 atoms, 336 k-points, 1,980-point k-mesh for the density of states): 77 s on 16 vCPUs (AMD EPYC)."]}}